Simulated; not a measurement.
{"material": "amorphous Ge₁₈Si₁₆Te₄₆.₉Se₁₉.₁", "family": "chalcogenide glasses", "design": {"Ge": 18, "As": 0, "Sb": 0, "Si": 16, "Ga": 0, "chalcogens": {"Te": 71, "Se": 29}}, "nominal_atomic_percent": {"Ge": 18, "Si": 16, "Te": 46.86, "Se": 19.14}, "method": "One small cell of this glass, which a learned potential quenched from the melt. r²SCAN-D3 in the DFT code relaxed the atoms without spin, in a cell whose volume the potential had set, and HSE06 was run on the result. A gap lies between a cell's highest filled and lowest empty levels at Γ. The gap without tail states leaves about four orbitals per hundred atoms out of each band. The formation energy is from the elements' crystals, with no correction. The quench is many orders of magnitude faster than any real melt's, and the glass has no hydrogen or pores, so a deposited film may be denser or lighter. This composition may crystallise or unmix when it is really melted. In tests r²SCAN-D3 lowered the potential's resting cells by 20 to 75 meV/atom, so the potential's structures are approximate.", "check_against_measurements": "None of these values has been checked against measurements.", "atoms_in_the_cell": {"Ge": 15, "Se": 15, "Si": 13, "Te": 38}, "shows_crystalline_order": false, "formation_energy_ev_per_atom": -0.057, "r2scan_gap_ev": 0.231, "r2scan_gap_without_tail_states_ev": 1.069, "hse06_gap_ev": 0.331, "hse06_gap_without_tail_states_ev": 1.422, "relaxation": {"converged": true, "steps": 11, "energy_change_ev": -1.359, "largest_force_left_ev_per_angstrom": 0.042}, "structure_from_the_learned_potential": {"cubic_cell_side_angstrom": 14.065, "positions_angstrom": {"Ge": [[6.431, 4.033, 0.612], [9.824, 5.71, 9.776], [4.439, 0.865, 6.362], [0.836, 12.428, 12.648], [10.648, 9.639, 4.025], [5.127, 7.124, 1.525], [4.653, 4.48, 4.586], [11.096, 4.726, 6.052], [7.668, 8.902, 11.04], [2.01, 14.032, 9.07], [10.006, 12.051, 4.042], [10.589, 6.179, 2.694], [2.265, 1.557, 11.036], [6.716, 12.864, 3.141], [2.74, 7.558, 7.318]], "Se": [[5.537, 3.884, 9.251], [4.194, 4.631, 13.978], [13.526, 11.851, 2.421], [3.747, 6.992, 9.516], [2.264, 9.699, 3.996], [0.927, 4.496, 0.6], [3.098, 6.575, 2.956], [13.659, 2.202, 3.22], [9.117, 4.112, 7.779], [9.83, 10.494, 8.38], [7.174, 1.246, 2.966], [4.477, 1.495, 11.95], [1.014, 12.257, 6.002], [3.347, 2.911, 3.174], [3.007, 11.855, 1.22]], "Si": [[3.904, 10.675, 13.545], [2.872, 4.625, 1.8], [0.292, 10.834, 4.333], [9.532, 8.352, 7.599], [3.031, 11.42, 5.325], [10.667, 2.695, 8.699], [13.249, 12.162, 10.921], [3.415, 4.789, 9.059], [0.869, 11.214, 0.693], [10.988, 9.996, 10.326], [11.474, 1.492, 3.413], [13.337, 4.192, 2.131], [5.645, 1.712, 10.027]], "Te": [[8.124, 5.187, 13.025], [11.298, 4.491, 0.682], [7.992, 1.374, 10.991], [6.192, 6.994, 12.3], [6.143, 9.524, 2.418], [13.371, 14.013, 9.229], [6.226, 2.645, 5.874], [6.89, 5.318, 2.874], [12.643, 2.836, 7.171], [0.772, 0.907, 13.095], [5.293, 13.727, 8.549], [7.903, 12.408, 5.475], [9.467, 0.486, 8.843], [8.761, 8.242, 5.201], [13.467, 9.915, 9.815], [4.63, 10.577, 7.098], [7.504, 7.375, 8.758], [11.334, 3.683, 10.89], [3.082, 8.267, 13.376], [6.387, 10.7, 13.983], [10.201, 8.079, 11.782], [12.758, 9.297, 5.513], [0.526, 8.75, 0.306], [11.701, 13.702, 5.111], [10.906, 12.02, 11.841], [3.069, 11.738, 11.411], [10.885, 8.651, 1.642], [10.844, 0.783, 1.05], [4.109, 13.421, 4.169], [11.609, 6.973, 8.11], [13.107, 5.992, 3.866], [9.549, 12.461, 1.483], [6.638, 1.444, 0.507], [2.479, 4.884, 6.684], [9.745, 3.136, 4.203], [1.563, 4.018, 10.573], [2.021, 1.631, 6.934], [5.03, 8.084, 5.973]]}}, "structure_relaxed_by_dft": {"cubic_cell_side_angstrom": 14.065, "positions_angstrom": {"Ge": [[6.308, 3.963, 0.459], [9.914, 5.515, 9.764], [4.49, 0.839, 6.479], [0.605, 12.627, 12.827], [10.814, 9.627, 4.089], [5.11, 7.233, 1.299], [4.748, 4.625, 4.552], [11.185, 4.748, 5.894], [7.531, 8.918, 10.816], [1.993, 14.008, 9.242], [10.001, 11.973, 4.129], [10.65, 6.226, 2.687], [2.311, 1.583, 11.154], [6.805, 12.883, 2.924], [2.888, 7.733, 7.031]], "Se": [[5.638, 3.768, 9.189], [4.108, 4.591, 13.829], [13.652, 12.206, 2.615], [3.782, 6.928, 9.261], [2.313, 9.845, 4.06], [0.898, 4.661, 0.633], [3.222, 6.657, 2.847], [13.573, 2.177, 3.049], [9.158, 4.14, 7.813], [9.771, 10.413, 8.454], [7.268, 1.329, 3.016], [4.595, 1.381, 11.985], [1.04, 12.287, 6.275], [3.419, 3.039, 3.171], [3.021, 11.928, 1.258]], "Si": [[3.728, 10.749, 13.527], [2.911, 4.697, 1.735], [0.359, 11.004, 4.451], [9.672, 8.236, 7.716], [3.01, 11.411, 5.539], [10.703, 2.608, 8.529], [13.092, 12.282, 11.049], [3.509, 4.691, 9.067], [0.832, 11.367, 0.853], [10.902, 10.047, 10.459], [11.395, 1.501, 3.368], [13.254, 4.269, 2.119], [5.772, 1.645, 10.078]], "Te": [[7.821, 4.85, 12.526], [11.332, 4.606, 0.58], [8.147, 1.296, 10.889], [6.231, 7.071, 12.313], [6.094, 9.589, 2.236], [13.343, 0.135, 9.448], [6.251, 2.543, 5.732], [6.945, 5.368, 2.532], [12.593, 2.661, 6.869], [0.964, 1.096, 13.34], [5.39, 13.681, 8.594], [7.732, 12.154, 5.318], [9.387, 0.437, 8.581], [9.079, 8.051, 5.253], [13.393, 9.924, 10.159], [4.342, 10.137, 7.359], [7.604, 7.158, 8.731], [11.525, 3.476, 10.719], [2.908, 8.368, 13.536], [6.236, 10.607, 13.727], [9.908, 8.222, 11.855], [12.861, 9.483, 5.659], [0.38, 8.88, 0.661], [11.58, 13.773, 5.186], [10.693, 12.187, 11.789], [2.674, 11.726, 11.409], [10.99, 8.818, 1.647], [10.866, 0.602, 1.046], [4.198, 13.322, 4.397], [11.745, 6.933, 8.343], [13.136, 5.988, 3.946], [9.494, 12.335, 1.557], [6.424, 1.359, 0.606], [2.551, 4.367, 6.713], [9.721, 3.257, 4.054], [1.766, 4.1, 10.746], [1.981, 1.615, 6.968], [5.225, 8.147, 5.697]]}}, "run_times": ["a learned potential's quench at 0.5 K/ps in LAMMPS, 4 melts to a run, 4 runs (399 to 401 atoms): 6,226 to 6,344 s each on 4 vCPUs (AMD EPYC).", "a learned potential's quench of 6 small cells in LAMMPS (79 atoms): 314 s on 4 vCPUs (AMD EPYC).", "r²SCAN-D3 relaxation, 6 runs (78 to 82 atoms): 174 to 455 s each on 16 vCPUs (AMD EPYC).", "r²SCAN-D3 single point, 6 runs (78 to 82 atoms): 12 to 15 s each on 16 vCPUs (AMD EPYC).", "HSE06 single point, 6 runs (78 to 82 atoms): 39 to 104 s each on 16 vCPUs (AMD EPYC, Intel Xeon)."]}